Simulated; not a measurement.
{"material": "Fm-3m ZrN(100) on Fm-3m KI(100)", "family": "metals on semiconductors and insulators", "design": {"substrate": "KI", "film": "ZrN", "fit": 1}, "method": "One abrupt interface between two stoichiometric slabs in vacuum, at 0 K, with the film strained to the substrate. Indices are on the axes of each space group's standard setting. Each crystal was relaxed beforehand in r²SCAN+rVV10 in VASP. The learned potential PET-MAD ranked its faces and endings, and with D3 chose the arrangement, and but for magnetic metals and some other magnets set the film's thinning and inner displacements and each slab's far face, which DFT holds as they are. r²SCAN+rVV10 in our DFT code (PAW, 480 eV, dipole correction) relaxed up to 6 Å on each side of the interface, and the same atoms of each slab alone, for up to three pairs of endings. The values are those of the pair with the highest work of separation less the cost of its two cuts, which is the potential's less what the bare slabs gain in DFT. Band edges are those of the unstrained bulk crystals in HSE06, plus any spin–orbit shift from r²SCAN in VASP, lined up by the atoms' potentials in each slab's middle, and followed to the interface along any field there.", "check_against_measurements": {"summary": "The barriers were compared with published measurements on 249 pairs, whatever face was measured and with a pair's two barriers related by its measured gap, and were 0.45 eV off for electrons and 0.53 for holes (root mean square), with the largest misses on wide gaps. Their differences between two substrates under one metal beat predicting none, though for electrons only narrowly without the gaps of over 5 eV, but those between two metals on one substrate didn't: they were 0.44 eV off against 0.38, though 70% of those measured at 0.2 eV or more had the right sign. The works were compared with those of 62 pairs, mostly from liquid drops on ceramics or glass and then raised by 28% (the median by which the solid metals' calculated surface energies exceed their liquids' measured surface tensions), and were 0.76 J/m² too high on average, most of all on nitrides, SiC and diamond, and their differences were worse than predicting none (1.04 against 0.54 J/m²). The dipole is unchecked. Where two metals' barriers were calculated to differ by 0.65 eV or more, the measured difference was typically a third of that, so a ranking of metals is the calculation's, and may not hold in real contacts. The 25 electron barriers that were calculated at 0.6 eV or less, with 1.5 eV or more for holes, were 0.5 eV too low on average. About a fifth of the library was added after this comparison: most of its magnets, ordered alloys and semimetals, every crystal of over 24 atoms, and those with Pr, Nd or a noble gas. Eleven electron barriers with those metals, seven of them Cr's, were then 0.77 eV off, or 0.43 without Cr on BN, which was 2.2 eV too low. Three more were stopped unfinished.", "properties": {"electron barrier": {"bar": "missed, with an error in a change of substrate of 0.63 eV, against a bar of 0.40 and 1.31 for predicting no change", "least_change_taken_as_resolved": "0.65 eV"}, "hole barrier": {"bar": "missed, with an error in a change of substrate of 0.80 eV, against a bar of 0.40 and 1.71 for predicting no change", "least_change_taken_as_resolved": "0.8 eV"}}, "failed": {"a barrier's change between two metals on one substrate": "an error of 0.44 eV, against a bar of 0.40 and 0.38 for predicting no change", "work of separation": "an error in a change of 1.04 J/m², against a bar of 0.45 and 0.54 for predicting no change"}}, "known_limit": "Against measurements of liquid metals on crystals with a gap, this method's works of separation did worse than predicting no change. They are those of ideal, clean faces, and can be many times the measured ones, above all on diamond, SiC and nitrides. Our DFT code often warns that a k-mesh, which is shifted off Γ, lacks the crystal's symmetry. For 107 bulk crystals with that warning, the HSE06 gaps were within 0.1 eV of VASP's. Its effect on the slabs is untested.", "warnings": ["Nothing tests how far the two crystals would react in time, or whether this interface could be grown. Other faces, endings or oxygen contents can give very different values."], "substrate": {"formula": "KI", "space_group": "Fm-3m", "lattice_lengths_A": [7.013, 7.013, 7.013], "face": "(100)", "cells_in_the_ending": 1, "outer_planes_before_relaxing": "KI, KI at 3.5 Å", "on_the_relaxed_bare_face": "each element's outermost atom lies at a depth of 0.0 Å for I and 0.0 Å for K", "hse06_gap_eV": 4.71, "r2scan_rvv10_gap_without_spin_orbit_coupling_eV": 4.57, "spin_orbit_coupling_included": true, "bare_ionisation_energy_eV": 5.88, "bare_electron_affinity_eV": 1.17}, "film": {"formula": "ZrN", "space_group": "Fm-3m", "lattice_lengths_A": [4.58, 4.58, 4.58], "face": "(100)", "cells_in_the_ending": 1, "outer_planes_before_relaxing": "ZrN, ZrN at 2.3 Å", "on_the_relaxed_bare_face": "each element's outermost atom lies at a depth of 0.0 Å for N and 0.2 Å for Zr", "note": "The lattice lengths are the unstrained crystal's, and the bare levels the strained film's.", "bare_work_function_eV": 2.08}, "fit": "5 cells of ZrN(100) on 2 of KI(100), with [031] along [001], in 49.2 Å² and 84 atoms; the film is strained by −3.2% and −3.2% in the plane and +1.1% along its normal", "values": {"electron_barrier_eV": 0.3, "hole_barrier_eV": 4.41, "work_of_separation_J_per_m2": 0.38, "shortest_distance_across_A": 3.28, "interface_dipole_eV": 0.6}, "standard_errors": {}, "definitions": {"electron_barrier_eV": "The substrate's conduction edge less the Fermi level.", "hole_barrier_eV": "The Fermi level less the substrate's valence edge.", "work_of_separation_J_per_m2": "The energy to part the interface into two relaxed slabs, with the film still strained.", "shortest_distance_across_A": "The shortest distance between an atom of the substrate and one of the film.", "interface_dipole_eV": "How far joining raises the film's levels against the substrate's, from where a common vacuum level puts them."}, "search": ["the learned potential PET-MAD, with D3's dispersion, relaxed 32 placings, and has a work of separation of 0.47 J/m² for this one", "KI ends, before relaxing and in one cell of its face, in KI, KI at 3.5 Å", "ZrN ends, before relaxing and in one cell of its face, in ZrN, ZrN at 2.3 Å"], "other_endings": [], "bonding": "shortest distance across 3.28 Å (N–K, the film's atom first); contacts within 1.17 times their covalent radii and 0.7 Å of both atoms' shortest: Zr–I 4.1 per nm² at 3.40 Å, Zr–K 4.1 per nm² at 3.61 Å", "structure": {"cell_A": [[4.959, 4.959, 0.0], [-4.959, 4.959, 0.0], [0.0, 0.0, 46.08]], "symbols": "K I K I K I K I K I K I K I K I K I K I K I K I Zr N Zr N Zr N Zr N Zr N Zr N Zr N Zr N Zr N Zr N Zr N Zr N Zr N Zr N Zr N Zr N Zr N Zr N Zr N Zr N Zr N Zr N Zr N Zr N Zr N Zr N Zr N Zr N Zr N Zr N", "substrate_atoms": 24, "positions_from_the_learned_potential_A": [[-2.48, 7.44, 6.85], [-4.96, 4.96, 6.82], [-4.95, 4.97, 10.32], [2.48, 2.48, 10.34], [2.48, 2.48, 13.84], [-0.0, 0.0, 13.84], [0.0, 0.0, 17.34], [2.48, 2.48, 17.34], [-2.4, 7.35, 20.78], [4.93, 4.99, 20.89], [-0.08, 0.2, 24.26], [-2.18, 7.16, 24.36], [-2.48, 2.48, 6.85], [0.0, 4.96, 6.82], [0.01, 4.97, 10.32], [2.48, 7.44, 10.34], [2.48, 7.44, 13.84], [-0.0, 4.96, 13.84], [-0.0, 4.96, 17.34], [2.48, 7.44, 17.34], [2.45, 7.47, 20.78], [0.09, 4.87, 20.89], [0.17, 4.67, 24.26], [2.27, 7.63, 24.36], [-0.94, 4.43, 39.03], [1.05, 5.42, 39.26], [-1.93, 6.41, 36.82], [-0.94, 4.43, 36.85], [-0.94, 4.43, 34.52], [-2.92, 3.44, 34.52], [-1.93, 6.41, 32.21], [-0.94, 4.43, 32.21], [-0.95, 4.43, 29.89], [-1.93, 6.41, 29.86], [-1.94, 6.42, 27.6], [-0.92, 4.43, 27.43], [2.04, 3.44, 39.03], [4.02, 4.43, 39.26], [1.05, 5.42, 36.82], [2.04, 3.44, 36.85], [2.04, 3.44, 34.52], [0.06, 2.45, 34.52], [1.05, 5.42, 32.21], [2.04, 3.44, 32.21], [2.04, 3.43, 29.92], [1.04, 5.42, 29.89], [1.05, 5.43, 27.73], [2.03, 3.46, 27.54], [3.03, 6.41, 39.03], [0.06, 2.45, 39.26], [-2.92, 3.44, 36.82], [3.03, 6.41, 36.85], [3.03, 6.41, 34.52], [1.05, 5.42, 34.52], [-2.92, 3.44, 32.21], [3.03, 6.41, 32.21], [3.03, 6.42, 29.92], [-2.92, 3.44, 29.86], [-2.91, 3.42, 27.6], [3.04, 6.39, 27.54], [-3.91, 5.42, 39.03], [-1.93, 6.41, 39.26], [0.05, 2.44, 36.82], [-3.91, 5.42, 36.85], [-3.91, 5.42, 34.52], [4.02, 4.43, 34.52], [0.06, 2.45, 32.21], [-3.91, 5.42, 32.21], [-3.9, 5.41, 29.89], [0.06, 2.44, 29.89], [0.06, 2.45, 27.71], [-3.93, 5.42, 27.43], [0.06, 7.4, 39.03], [-2.92, 3.44, 39.26], [4.02, 4.43, 36.82], [0.06, 7.4, 36.85], [0.06, 7.4, 34.52], [-1.93, 6.41, 34.52], [4.02, 4.43, 32.21], [0.06, 7.4, 32.21], [0.05, 7.4, 29.9], [4.03, 4.43, 29.89], [4.02, 4.42, 27.73], [0.06, 7.4, 27.51]], "relaxed_positions_A": [[-2.48, 7.44, 6.85], [-4.96, 4.96, 6.82], [-4.95, 4.97, 10.32], [2.48, 2.48, 10.34], [2.48, 2.48, 13.84], [0.0, 0.0, 13.84], [0.0, 0.0, 17.34], [2.48, 2.48, 17.34], [-2.41, 7.39, 20.83], [4.95, 4.99, 20.84], [0.06, 0.15, 24.31], [-2.25, 7.33, 24.33], [-2.48, 2.48, 6.85], [0.0, 4.96, 6.82], [0.01, 4.97, 10.32], [2.48, 7.44, 10.34], [2.48, 7.44, 13.84], [0.0, 4.96, 13.84], [0.0, 4.96, 17.34], [2.48, 7.44, 17.34], [2.45, 7.45, 20.83], [0.05, 4.89, 20.84], [0.01, 4.74, 24.31], [2.32, 7.48, 24.33], [-0.94, 4.43, 39.05], [1.04, 5.42, 39.28], [-1.93, 6.41, 36.83], [-0.94, 4.43, 36.87], [-0.94, 4.43, 34.53], [-2.92, 3.44, 34.53], [-1.93, 6.42, 32.22], [-0.94, 4.43, 32.22], [-0.96, 4.44, 29.86], [-1.93, 6.42, 29.88], [-1.94, 6.42, 27.59], [-0.92, 4.43, 27.44], [2.03, 3.44, 39.05], [4.02, 4.43, 39.28], [1.04, 5.42, 36.83], [2.04, 3.44, 36.87], [2.04, 3.44, 34.53], [0.05, 2.45, 34.53], [1.04, 5.42, 32.22], [2.04, 3.44, 32.22], [2.03, 3.43, 29.92], [1.04, 5.41, 29.89], [1.05, 5.44, 27.7], [2.03, 3.45, 27.6], [3.03, 6.41, 39.05], [0.05, 2.45, 39.28], [-2.93, 3.44, 36.83], [3.03, 6.41, 36.87], [3.03, 6.42, 34.53], [1.04, 5.42, 34.53], [-2.92, 3.44, 32.22], [3.03, 6.42, 32.22], [3.03, 6.43, 29.92], [-2.93, 3.43, 29.88], [-2.91, 3.44, 27.59], [3.03, 6.4, 27.6], [-3.92, 5.42, 39.05], [-1.93, 6.41, 39.28], [0.05, 2.45, 36.83], [-3.92, 5.42, 36.87], [-3.92, 5.42, 34.53], [4.02, 4.43, 34.53], [0.05, 2.45, 32.22], [-3.92, 5.42, 32.22], [-3.9, 5.41, 29.86], [0.05, 2.45, 29.88], [0.05, 2.45, 27.67], [-3.93, 5.42, 27.45], [0.05, 7.41, 39.05], [-2.92, 3.44, 39.28], [4.02, 4.43, 36.83], [0.05, 7.41, 36.87], [0.05, 7.41, 34.53], [-1.93, 6.42, 34.53], [4.02, 4.43, 32.22], [0.05, 7.41, 32.22], [0.05, 7.41, 29.9], [4.02, 4.44, 29.89], [4.01, 4.42, 27.7], [0.05, 7.41, 27.55]], "largest_force_eV_per_A": 0.035}, "run_times": ["structure search with the learned potential PET-MAD and D3 (84 atoms): 97 s on 16 vCPUs (AMD EPYC).", "r²SCAN+rVV10 potentials and edges of a bulk crystal in our DFT code (2 atoms): 4 s on 16 vCPUs (AMD EPYC).", "HSE06 band edges of a bulk crystal in our DFT code (2 atoms): 7 s on 16 vCPUs (AMD EPYC).", "r²SCAN+rVV10 relaxation of a slab in our DFT code, 3 runs (24 to 84 atoms): 20 to 169 s each on 16 vCPUs (AMD EPYC).", "r²SCAN+rVV10 single point of a slab in our DFT code, 3 runs (24 to 84 atoms): 34 to 292 s each on 16 vCPUs (AMD EPYC)."]}